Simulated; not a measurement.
{"film": "amorphous In–Al oxide (In:Al = 2:1)", "defect": "an oxygen vacancy", "series": "Oxygen vacancies in amorphous In–Al oxide (In:Al = 2:1), from site to site", "method": "Plane-wave PAW DFT in our DFT code, at the one k-point (¼, ¼, ¼) and at the film's own fixed lattice. r²SCAN found the structures, with the middle of a smooth cutoff at 330 eV in the searches and then at 540 eV. HSE06, DD-PBE0 and HISS are single points at those structures, at 510 eV. DD-PBE0 has 1/ε∞ = 0.284 of exact exchange, by the film's calculated ε∞, and HISS is a double range-separated hybrid. An even number of electrons was relaxed without spin, and then tested for a lower magnetic state in r²SCAN, but in the hybrids only at saddles with a narrow gap. \"HSE06, relaxed\" is no single point, but has each structure converged again in HSE06. At each charge DFT relaxed starting structures about the site, and for a full shell that stayed there a learned potential proposed more. The lowest form at the site was taken, which needn't be the lowest in the cell. Where hops were searched, it then settled, step by step, into any lower minimum that it reaches with its electrons kept, either over less than 0.2 eV or, if that minimum is no hop away, by a way no higher than its lowest hop. Values are for the settled form unless they say otherwise. A vacancy lies at that O site of the perfect film which is left over when all O are matched to those by the least movement, so it can move while trapped electrons stay on some of the same metals. An ionised one often settles at another site, and its main level then includes that move. Annealing, which wasn't done, would let an ionised one find lower sites and the glass close up further about it, and so raise its levels. Where no other start held two electrons, some moved metals or an O by 1 to 3 Å to make room for them, and how fast such a form arises is unknown. A hop moves an O or H by over 1.5 Å to another site, or changes what an H is bonded to. It keeps any trapped electrons at every minimum and saddle on its way, and in r²SCAN has a barrier back of at least 0.15 eV. Its barrier is r²SCAN's highest saddle over the start, with no zero-point energy or correction for images. Where it has several, those within 0.1 eV of that one were tested too, and some lower ones, as where its prefactor is large. Its rate adds the waiting time over any of them that lengthens the wait by a quarter or more in some method. An untested one may still be the slowest. A rate is along that one way, and counts no time in any minimum but the start. A hop's end may fall further. A single hop may be undone, so these aren't the activation energies of diffusion. Climbing-image nudged elastic bands (NEBs) ran towards the likeliest neighbouring minima. A saddle was sought at each hump, and any that converged was relaxed down both sides, until saddles, or NEBs with no hump, joined the two ends, or a few rounds had run. The lowest hops found are given, with each sort of end in turn. Rates are from harmonic transition-state theory with quantum modes and no thermal expansion, times Skodje and Truhlar's tunnelling factor for a parabolic barrier. A prefactor is one saddle's rate divided by exp(−barrier/kT), so it includes the zero-point energy, which the barrier leaves out. Every method's rate has r²SCAN's prefactor, in which any other mode within 15 cm⁻¹ of zero counts as 15. The modes are the whole cell's, at the lower cutoff. Structures and charges are r²SCAN's. A metal counts as bonded to O and to H within 2.65 and 2.45 Å for In and 2.35 and 2.2 Å for Al. A bond to O is broken or made if it passes that by 0.15 Å on both sides. Coordinates are in Å from the O, the vacant site, the H or the middle of two H.", "film's_making": "The film is modelled by 6 cubic and periodic cells of 150 atoms, with no surface and no hydrogen of their own. They're fully oxidised (In at +3, Al at +3), so no cation dopes them, and they have no carriers. A learned potential cooled each from a melt, at 30 K/ps from 1,900 to 700 K, at no pressure. Its cations began mixed at random, and cells so small can't show whether they would separate. r²SCAN relaxed the cells to zero pressure, though a cube keeps a shear stress, mostly of 1 to 2 GPa, and aged them: it put a vacancy (neutral, and +2) or a proton at each O, or a hydride beside each metal atom, relaxed, undid that and relaxed again, and kept forms that were over 0.04 eV lower with no O–O or metal–metal bond. A wider search can still find lower ones. A sputtered or ALD film isn't made so, and its structure may differ.", "known_errors": "A random sample of defects was repeated, across some tens of amorphous oxides of In or Sn with various other cations. At the same structures, 55 r²SCAN barriers differed in VASP by 0.04 eV (root mean square; 5% of their mean). Against the RPA at the same structures, 227 barriers differed by 14% of their mean in r²SCAN, 8% in HSE06, 7% in DD-PBE0 and 18% in HISS (root mean squares). On average r²SCAN's were 7% lower, and HISS's 7% higher. The following tests are of the same methods in amorphous In–Ga–Zn oxides, and not in this film. At 34 sites r²SCAN's search was repeated with twice the effort and another seed. Of their 50 lowest barriers, 37 stayed within 0.05 eV. The rest moved by a median of 24%, and three several-fold, mostly as the defect began in another form. At the full cutoff and with opposite finite differences, 12 hops' r²SCAN prefactors moved by 0.08 of a decade (root mean square; 20%), but the harmonic approximation itself wasn't tested. Converged again in cells eight times as large, in r²SCAN at the lower cutoff, 61 barriers moved by 0.10 eV (root mean square; 12% of their mean), and most where the defect rearranges the film widely. Nine more had saddles whose filled level lay over r²SCAN's conduction edge or within 0.3 eV of it, and at least four of those ionised. Even with their electrons kept at the defect, the nine fell by 25% on average (17% in HSE06 at those structures), and two by over 75%. ", "lab_check": "Nothing that this method gives for defects in this film has been checked against measurements. Against six measured amorphous oxides with Sn or Mg, HSE06's gaps were on average 31% too narrow, and HISS's and DD-PBE0's 12 and 15% off (root mean squares). What follows is of the same method in oxides of In, Ga and Zn alone. We found no measured barrier or rate that is known to be this defect's, so these values are unchecked. Models of films' anneals and transistors' drift that were built on like calculations have missed their tests against measurements.", "cell": {"atoms": "In40 Al20 O90", "side_Å": 12.48, "film's_density_g/cm³": 5.73}, "site": "cell 1, site 114 (In2Al), an O that was chosen at random, apart from its cell's others", "charges": [{"charge": "+2", "start": {"vacant_O_site_in_the_perfect_film,_which_isn't_the_chosen_one": {"its_metals_(and_how_many_O_each_has)": "In at 2.08 Å (5 O), In at 2.12 Å (6 O), In at 2.19 Å (5 O)", "Bader_charge_e": -1.26, "electron's_potential_energy_over_the_mean_at_O_eV": 0.43}}, "search": "20 relaxations at neighbouring places, 50 NEBs and 54 saddles", "hops": [{"hop": "the vacancy moves", "saddles_on_the_way": 1, "film's_change": {"furthest_move": "O by 1.76 Å", "move_over_0.5_Å": "3 O and 2 Al", "bonds_broken": "1 In–O and 1 Al–O", "bonds_made": "1 In–O and 2 Al–O"}, "saddle": {"its_unstable_mode_moves_most": "O", "moving_O's_metals": "In at 2.00 Å (4 O), In at 2.10 Å (5 O)", "atoms_within_3.5_Å_of_the_moving_O_xyz": "O 0.00 0.00 0.00; In 0.46 -1.93 -0.29; In -1.56 0.86 -1.11; O -0.30 2.60 -1.29; In -2.06 -0.80 1.93; O -2.94 0.14 0.23; O -1.22 -2.64 0.74; O 2.65 1.90 0.00; In 1.62 2.31 1.68; O -1.95 -0.53 -2.64; O -0.38 3.00 1.41; In 1.87 2.22 -1.86; O -0.03 -2.73 -2.16", "imaginary_wavenumber_cm⁻¹": 85}, "end": {"metals_about_the_emptied_site": "In3Al"}, "end_over_the_start_eV": {"r²SCAN": -0.35, "HSE06": -0.26, "DD-PBE0": -0.23, "HISS": -0.11, "HSE06, relaxed": -0.26}, "barrier_eV": {"r²SCAN": 0.37, "HSE06": 0.42, "DD-PBE0": 0.44, "HISS": 0.54, "HSE06, relaxed": 0.42}, "barrier's_range_across_methods": {"eV": 0.16, "percent_of_their_mean": 37}, "zero-point_change_eV": -0.02, "rates": {"100 °C": {"prefactor_THz": 3.6, "log10_of_the_rate_per_second": {"r²SCAN": 7.5, "HSE06": 6.9, "DD-PBE0": 6.6, "HISS": 5.3, "HSE06, relaxed": 6.9}, "range_in_decades": 2.2}, "250 °C": {"prefactor_THz": 3.2, "log10_of_the_rate_per_second": {"r²SCAN": 8.9, "HSE06": 8.5, "DD-PBE0": 8.2, "HISS": 7.3, "HSE06, relaxed": 8.5}, "range_in_decades": 1.6}, "400 °C": {"prefactor_THz": 3.1, "log10_of_the_rate_per_second": {"r²SCAN": 9.7, "HSE06": 9.3, "DD-PBE0": 9.2, "HISS": 8.5, "HSE06, relaxed": 9.4}, "range_in_decades": 1.2}}}, {"hop": "the vacancy moves", "saddles_on_the_way": 4, "film's_change": {"furthest_move": "O by 2.48 Å", "move_over_0.5_Å": "3 O, 4 In and 1 Al", "bonds_broken": "6 In–O and 1 Al–O", "bonds_made": "7 In–O"}, "saddle": {"its_unstable_mode_moves_most": "O", "moving_O's_metals": "Al at 1.76 Å (4 O), In at 2.02 Å (5 O)", "atoms_within_3.5_Å_of_the_moving_O_xyz": "O 0.00 0.00 0.00; Al 0.16 1.09 1.38; In -1.94 -0.17 -0.54; O 0.16 -0.15 2.63; In 0.62 -2.05 1.60; O 1.71 1.98 1.16; O -1.06 -1.92 -1.89; O -1.06 2.32 1.63; In 0.67 -1.33 -2.82; O 2.53 -2.04 0.75; O -0.88 -3.18 0.71; O -2.53 0.98 -2.21", "imaginary_wavenumber_cm⁻¹": 78}, "end": {"metals_about_the_emptied_site": "InAl2"}, "end_over_the_start_eV": {"r²SCAN": 0.48, "HSE06": 0.48, "DD-PBE0": 0.49, "HISS": 0.56}, "barrier_eV": {"r²SCAN": 0.96, "HSE06": 0.9, "DD-PBE0": 0.89, "HISS": 0.88, "HSE06, relaxed": 0.94}, "barrier's_range_across_methods": {"eV": 0.08, "percent_of_their_mean": 9}, "zero-point_change_eV": 0.01, "rates": {"100 °C": {"prefactor_THz": 5.0, "log10_of_the_rate_per_second": {"r²SCAN": -0.3, "HSE06": 0.6, "DD-PBE0": 0.7, "HISS": 0.8, "HSE06, relaxed": 0.0}, "range_in_decades": 1.1}, "250 °C": {"prefactor_THz": 5.7, "log10_of_the_rate_per_second": {"r²SCAN": 3.5, "HSE06": 4.1, "DD-PBE0": 4.2, "HISS": 4.3, "HSE06, relaxed": 3.7}, "range_in_decades": 0.8}, "400 °C": {"prefactor_THz": 6.0, "log10_of_the_rate_per_second": {"r²SCAN": 5.6, "HSE06": 6.0, "DD-PBE0": 6.1, "HISS": 6.2, "HSE06, relaxed": 5.7}, "range_in_decades": 0.6}}, "notes": ["At the end, relaxing in HSE06 led to another structure, with a move of 0.6 Å, so that has no value."]}, {"hop": "the vacancy moves", "saddles_on_the_way": 5, "film's_change": {"furthest_move": "O by 2.00 Å", "move_over_0.5_Å": "16 O, 6 In and 2 Al", "bonds_broken": "9 In–O and 2 Al–O", "bonds_made": "11 In–O and 2 Al–O"}, "saddle": {"its_unstable_mode_moves_most": "O", "moving_O's_metals": "Al at 1.75 Å (4 O), In at 2.17 Å (6 O), In at 2.38 Å (6 O)", "atoms_within_3.5_Å_of_the_moving_O_xyz": "O 0.00 0.00 0.00; Al -1.16 1.31 0.09; In 1.08 -1.23 1.43; Al -1.91 -1.38 -0.16; In 0.64 -1.39 -1.82; O -2.13 0.29 -1.16; O -1.22 -1.78 1.50; O 1.21 -2.50 -0.19; O 2.32 1.16 -1.21; O -1.50 1.69 1.82; O 0.14 0.41 -3.02; O -1.37 -2.41 -1.48; O 0.57 -0.13 3.12; Al -1.57 0.54 -2.89; O -1.68 2.82 -0.64; In -1.52 -0.23 3.13", "imaginary_wavenumber_cm⁻¹": 99}, "end": {"metals_about_the_emptied_site": "In2Al2"}, "end_over_the_start_eV": {"r²SCAN": 0.67, "HSE06": 0.7, "DD-PBE0": 0.72, "HISS": 0.77, "HSE06, relaxed": 0.74}, "barrier_eV": {"r²SCAN": 1.17, "HSE06": 1.14, "DD-PBE0": 1.15, "HISS": 1.2, "HSE06, relaxed": 1.15}, "barrier's_range_across_methods": {"eV": 0.06, "percent_of_their_mean": 5}, "zero-point_change_eV": -0.02, "rates": {"100 °C": {"prefactor_THz": 9.8, "log10_of_the_rate_per_second": {"r²SCAN": -2.9, "HSE06": -2.4, "DD-PBE0": -2.5, "HISS": -3.2, "HSE06, relaxed": -2.6}, "range_in_decades": 0.8}, "250 °C": {"prefactor_THz": 9.0, "log10_of_the_rate_per_second": {"r²SCAN": 1.6, "HSE06": 2.0, "DD-PBE0": 1.9, "HISS": 1.4, "HSE06, relaxed": 1.9}, "range_in_decades": 0.6}, "400 °C": {"prefactor_THz": 8.7, "log10_of_the_rate_per_second": {"r²SCAN": 4.1, "HSE06": 4.4, "DD-PBE0": 4.3, "HISS": 4.0, "HSE06, relaxed": 4.3}, "range_in_decades": 0.4}}}]}, {"charge": "0", "start": {"vacant_O_site_in_the_perfect_film": {"its_metals_(and_how_many_O_each_has)": "Al at 1.78 Å (4 O), In at 2.12 Å (6 O), In at 2.15 Å (6 O)", "Bader_charge_e": -1.46, "electron's_potential_energy_over_the_mean_at_O_eV": 0.03}, "trapped_electrons": {"of_the_highest_filled_level": "In with 4 O has 23% (and gains 0.69 e), In with 5 O has 14% (and gains 0.42 e)", "closest_of_those_metals": "In–In at 3.04 Å, against 3.84 in the perfect film"}}, "search": "13 relaxations at neighbouring places, 13 NEBs and 18 saddles", "ionising": "It can give electrons to the conduction band. In r²SCAN the lowest such way found has its top 0.17 eV over the start. That is only an upper bound, and has no rate, since the band lies well over its true edge at this k-point.", "hops": "None with a converged saddle and its electrons trapped all the way was found within about 3.5 eV, which doesn't show that there is none.", "notes": ["The search went on past any minimum in which its electrons stayed on the same two metals, or in the same lone pair of a Sn, Sb or Ge, and counted that as its own site."]}], "note_on_the_runs": "A run of rough relaxations has up to four, with the time of all and the steps of the longest.", "run_times": ["rough r²SCAN relaxations of a search, in our DFT code, 11 runs (149 atoms): 80 to 730 s each on 4 vCPUs (AMD EPYC, Intel Xeon).", "rough r²SCAN bands, with their saddles and descents, in our DFT code, 63 runs (149 atoms): 156 to 3,286 s each on 4 vCPUs (AMD EPYC, Intel Xeon).", "r²SCAN saddle search and single point, in our DFT code, 4 runs (149 atoms): 539 to 877 s each on 8 vCPUs (Intel Xeon).", "single points in HSE06, DD-PBE0, HISS, with the search for lower states, in our DFT code, 6 runs (149 atoms): 35 to 51 s each on one H100.", "HSE06 saddle search and single point, in our DFT code, 3 runs (149 atoms): 30 to 36 s each on one H100.", "r²SCAN relaxation and single point, in our DFT code, 3 runs (149 atoms): 389 to 500 s each on 8 vCPUs (Intel Xeon).", "HSE06 relaxation and single point, in our DFT code, 3 runs (149 atoms): 19 to 20 s each on one H100.", "the whole cell's rough r²SCAN force constants, by finite differences, in our DFT code, 5 runs (149 atoms): 129 to 166 s each on one H100.", "single points in r²SCAN, HSE06, DD-PBE0, HISS, with the search for lower states, in our DFT code, 2 runs (149 atoms): 37 to 49 s each on one H100."]}